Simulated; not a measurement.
{"series": "Adsorption of the compounds MH4 on a free monolayer of MoS₂", "what_changes": "the central atom M", "about": "These values are gathered from the members' own records, and the series may have further members that aren't given here. A pair of members is compared in the methods that have both. The methods disagree on it if two put it in opposite orders, each by more than any stated margin, and it's otherwise too close to tell if one is within that margin. Signs are counted likewise. A percentage is null where the mean size is within the margin. Agreement between methods doesn't show that they're right.", "quantities": [{"quantity": "adsorption energy, in eV", "methods_and_checks": ["Plane-wave PAW DFT, with one adsorbate in a periodic slab's cell. A learned potential proposed the poses, r²SCAN+rVV10 relaxed the best, and the other functionals took its lowest structure, which they relaxed again on metals and left as it was elsewhere, so another form may be lower in them. Each value is for the lowest structure found in which the adsorbate stays whole, counted from the clean slab and the free adsorbate, and is negative for binding. A member that reacted in every start, or in effect in its lowest structure, is missing. Reactions weren't searched for and no barrier was calculated, so a member with no remark on a lower product may be only metastable too. Members can also differ in their cell, as each one's coverage shows, and unlike surfaces in their slab's thickness and in how fully they're ended."], "members": [{"member": "CH4", "note": "0.7 per nm²; no bond to the surface; its class is unchecked against measurements", "r²SCAN+rVV10": -0.12, "rev-vdW-DF2": -0.12, "RPBE-D3": -0.15, "HSE06-D3": -0.17, "ωB97M-V": -0.14}, {"member": "SiH4", "note": "0.7 per nm²; no bond to the surface; its class is unchecked against measurements", "r²SCAN+rVV10": -0.18, "rev-vdW-DF2": -0.19, "RPBE-D3": -0.22, "HSE06-D3": -0.31, "ωB97M-V": -0.23}, {"member": "GeH4", "note": "0.7 per nm²; no bond to the surface; its class is unchecked against measurements", "r²SCAN+rVV10": -0.18, "rev-vdW-DF2": -0.19, "RPBE-D3": -0.22, "HSE06-D3": -0.32, "ωB97M-V": -0.23}], "agreement": {"margin": 0.05, "all methods": {"on_each_member's_sign": {"agree": 3, "disagree": 0}, "on_each_pair's_order": {"agree": 2, "disagree": 0, "too_close_to_tell": 1}}, "rev-vdW-DF2 against r²SCAN+rVV10": {"on_each_member's_sign": {"agree": 3, "disagree": 0}, "on_each_pair's_order": {"agree": 2, "disagree": 0, "too_close_to_tell": 1}, "mean_difference": -0.00667, "mean_absolute_difference_as_percent_of_the_mean_size": 4.2, "mean_absolute_difference_in_changes_between_members_as_percent_of_their_mean_size": null}, "RPBE-D3 against r²SCAN+rVV10": {"on_each_member's_sign": {"agree": 3, "disagree": 0}, "on_each_pair's_order": {"agree": 2, "disagree": 0, "too_close_to_tell": 1}, "mean_difference": -0.0367, "mean_absolute_difference_as_percent_of_the_mean_size": 22.9, "mean_absolute_difference_in_changes_between_members_as_percent_of_their_mean_size": null}, "HSE06-D3 against r²SCAN+rVV10": {"on_each_member's_sign": {"agree": 3, "disagree": 0}, "on_each_pair's_order": {"agree": 2, "disagree": 0, "too_close_to_tell": 1}, "mean_difference": -0.107, "mean_absolute_difference_as_percent_of_the_mean_size": 66.7, "mean_absolute_difference_in_changes_between_members_as_percent_of_their_mean_size": null}, "ωB97M-V against r²SCAN+rVV10": {"on_each_member's_sign": {"agree": 3, "disagree": 0}, "on_each_pair's_order": {"agree": 2, "disagree": 0, "too_close_to_tell": 1}, "mean_difference": -0.04, "mean_absolute_difference_as_percent_of_the_mean_size": 25.0, "mean_absolute_difference_in_changes_between_members_as_percent_of_their_mean_size": null}}}]}